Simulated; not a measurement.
{"series": "Diffusion of Cl in place of Sc, with one Sc vacancy, along grain boundaries of Al3Sc (L12)", "what_changes": "the boundary", "about": "These values are gathered from the members' own records, and the series may have further members that aren't given here. A pair of members is compared in the methods that have both. The methods disagree on it if two put it in opposite orders, each by more than any stated margin, and it's otherwise too close to tell if one is within that margin. Signs are counted likewise. A percentage is null where the mean size is within the margin. Agreement between methods doesn't show that they're right.", "quantities": [{"quantity": "migration barrier in the easiest direction, in eV", "methods_and_checks": ["r²SCAN forms and saddles in the DFT code, from a learned potential's search, with the other methods as single points on those structures, scaled to their own lattices. They're at 0 K, with one defect in a small periodic cell. Each migration barrier counts from the lowest state in its own cell, so a boundary that binds the mover can have a higher one than the crystal and still carry more. A migration barrier leaves out the cost of forming the defect. Antisites weren't sought beside a guest, while one of the host's own defects stands for any small group that was found with that atom less or more. Too few measurements could be compared to pass or fail our migration barriers in conducting compounds. The mean error of r²SCAN was 1.56 eV for 3 loosely measured activation energies of guests in films of TiN (205% of their size, with all of ours too high). Such measurements disagree widely, and a film may have open gaps between its grains."], "members": [{"member": "Σ5 (210)[001] symmetric tilt boundary", "note": "For Cl in place of Sc, with one Sc vacancy, at the boundary: its route along [001] passes a form with an atom on another element's site, and such routes weren't sought systematically. At the boundary a lone Sc vacancy's lowest route passes through antisites in r²SCAN. Those weren't sought systematically beside the guest, so the guest's barrier may be too high, and its values don't compare with that vacancy's. In the perfect crystal a lone Sc vacancy's lowest route passes through antisites in r²SCAN. Those weren't sought systematically beside the guest, so the guest's barrier may be too high, and its values don't compare with that vacancy's.", "r²SCAN": 1.97, "PBEsol": 1.97, "RPBE": 1.74}, {"member": "Σ3 (112)[1-10] symmetric tilt boundary", "note": "For Cl in place of Sc, with one Sc vacancy, at the boundary: its route along [1-10] passes a form with an atom on another element's site, and such routes weren't sought systematically. At the boundary a lone Sc vacancy's lowest route passes through antisites in r²SCAN. Those weren't sought systematically beside the guest, so the guest's barrier may be too high, and its values don't compare with that vacancy's. In the perfect crystal a lone Sc vacancy's lowest route passes through antisites in r²SCAN. Those weren't sought systematically beside the guest, so the guest's barrier may be too high, and its values don't compare with that vacancy's.", "r²SCAN": 3.12, "PBEsol": 3.32, "RPBE": 2.84}, {"member": "Σ5 (310)[001] symmetric tilt boundary", "note": "For Cl in place of Sc, with one Sc vacancy, at the boundary: its route along [001] passes a form with an atom on another element's site, and such routes weren't sought systematically. For Cl in place of Sc, with one Sc vacancy, at the boundary: its highest hop along [001] moves 3 atoms at once, by 7.2 Å in all, in a cell only 8.2 Å wide, so its barrier may depend on that width. At the boundary a lone Sc vacancy's lowest form has antisites in r²SCAN. Those weren't sought systematically beside the guest, so the pair may be only metastable, and its values don't compare with that vacancy's. In the perfect crystal a lone Sc vacancy's lowest route passes through antisites in r²SCAN. Those weren't sought systematically beside the guest, so the guest's barrier may be too high, and its values don't compare with that vacancy's.", "r²SCAN": 2.49, "PBEsol": 2.5, "RPBE": 2.27}], "agreement": {"margin": 0.05, "all methods": {"on_each_member's_sign": {"agree": 3, "disagree": 0}, "on_each_pair's_order": {"agree": 3, "disagree": 0}}, "PBEsol against r²SCAN": {"on_each_member's_sign": {"agree": 3, "disagree": 0}, "on_each_pair's_order": {"agree": 3, "disagree": 0}, "mean_difference": 0.07, "mean_absolute_difference_as_percent_of_the_mean_size": 2.8, "mean_absolute_difference_in_changes_between_members_as_percent_of_their_mean_size": 17.4}, "RPBE against r²SCAN": {"on_each_member's_sign": {"agree": 3, "disagree": 0}, "on_each_pair's_order": {"agree": 3, "disagree": 0}, "mean_difference": -0.243, "mean_absolute_difference_as_percent_of_the_mean_size": 9.6, "mean_absolute_difference_in_changes_between_members_as_percent_of_their_mean_size": 5.2}}}, {"quantity": "segregation energy of the lowest state, in eV (negative where it's bound)", "methods_and_checks": ["r²SCAN forms and saddles in the DFT code, from a learned potential's search, with the other methods as single points on those structures, scaled to their own lattices. They're at 0 K, with one defect in a small periodic cell. Each migration barrier counts from the lowest state in its own cell, so a boundary that binds the mover can have a higher one than the crystal and still carry more. A migration barrier leaves out the cost of forming the defect. Antisites weren't sought beside a guest, while one of the host's own defects stands for any small group that was found with that atom less or more. Too few measurements could be compared to pass or fail our migration barriers in conducting compounds. The mean error of r²SCAN was 1.56 eV for 3 loosely measured activation energies of guests in films of TiN (205% of their size, with all of ours too high). Such measurements disagree widely, and a film may have open gaps between its grains. "], "members": [{"member": "Σ5 (210)[001] symmetric tilt boundary", "note": "For Cl in place of Sc, with one Sc vacancy, at the boundary: its route along [001] passes a form with an atom on another element's site, and such routes weren't sought systematically. For Cl in place of Sc, with one Sc vacancy, in the perfect crystal: its route in any direction passes a form with an atom on another element's site, and such routes weren't sought systematically. At the boundary a lone Sc vacancy's lowest route passes through antisites in r²SCAN. Those weren't sought systematically beside the guest, so the guest's barrier may be too high, and its values don't compare with that vacancy's. In the perfect crystal a lone Sc vacancy's lowest route passes through antisites in r²SCAN. Those weren't sought systematically beside the guest, so the guest's barrier may be too high, and its values don't compare with that vacancy's.", "r²SCAN": -1.92, "PBEsol": -1.57, "RPBE": -1.53}, {"member": "Σ3 (112)[1-10] symmetric tilt boundary", "note": "For Cl in place of Sc, with one Sc vacancy, at the boundary: its route along [1-10] passes a form with an atom on another element's site, and such routes weren't sought systematically. For Cl in place of Sc, with one Sc vacancy, in the perfect crystal: its route in any direction passes a form with an atom on another element's site, and such routes weren't sought systematically. At the boundary a lone Sc vacancy's lowest route passes through antisites in r²SCAN. Those weren't sought systematically beside the guest, so the guest's barrier may be too high, and its values don't compare with that vacancy's. In the perfect crystal a lone Sc vacancy's lowest route passes through antisites in r²SCAN. Those weren't sought systematically beside the guest, so the guest's barrier may be too high, and its values don't compare with that vacancy's.", "r²SCAN": -3.24, "PBEsol": -2.72, "RPBE": -2.56}, {"member": "Σ5 (310)[001] symmetric tilt boundary", "note": "For Cl in place of Sc, with one Sc vacancy, at the boundary: its route along [001] passes a form with an atom on another element's site, and such routes weren't sought systematically. For Cl in place of Sc, with one Sc vacancy, at the boundary: its highest hop along [001] moves 3 atoms at once, by 7.2 Å in all, in a cell only 8.2 Å wide, so its barrier may depend on that width. For Cl in place of Sc, with one Sc vacancy, in the perfect crystal: its route in any direction passes a form with an atom on another element's site, and such routes weren't sought systematically. At the boundary a lone Sc vacancy's lowest form has antisites in r²SCAN. Those weren't sought systematically beside the guest, so the pair may be only metastable, and its values don't compare with that vacancy's. In the perfect crystal a lone Sc vacancy's lowest route passes through antisites in r²SCAN. Those weren't sought systematically beside the guest, so the guest's barrier may be too high, and its values don't compare with that vacancy's.", "r²SCAN": -2.5, "PBEsol": -1.95, "RPBE": -1.97}], "agreement": {"margin": 0.05, "all methods": {"on_each_member's_sign": {"agree": 3, "disagree": 0}, "on_each_pair's_order": {"agree": 3, "disagree": 0}}, "PBEsol against r²SCAN": {"on_each_member's_sign": {"agree": 3, "disagree": 0}, "on_each_pair's_order": {"agree": 3, "disagree": 0}, "mean_difference": 0.473, "mean_absolute_difference_as_percent_of_the_mean_size": 18.5, "mean_absolute_difference_in_changes_between_members_as_percent_of_their_mean_size": 15.2}, "RPBE against r²SCAN": {"on_each_member's_sign": {"agree": 3, "disagree": 0}, "on_each_pair's_order": {"agree": 3, "disagree": 0}, "mean_difference": 0.533, "mean_absolute_difference_as_percent_of_the_mean_size": 20.9, "mean_absolute_difference_in_changes_between_members_as_percent_of_their_mean_size": 22.0}}}, {"quantity": "migration barrier in the easiest direction less the perfect crystal's, in eV", "methods_and_checks": ["r²SCAN forms and saddles in the DFT code, from a learned potential's search, with the other methods as single points on those structures, scaled to their own lattices. They're at 0 K, with one defect in a small periodic cell. Each migration barrier counts from the lowest state in its own cell, so a boundary that binds the mover can have a higher one than the crystal and still carry more. A migration barrier leaves out the cost of forming the defect. Antisites weren't sought beside a guest, while one of the host's own defects stands for any small group that was found with that atom less or more. Too few measurements could be compared to pass or fail our migration barriers in conducting compounds. The mean error of r²SCAN was 1.56 eV for 3 loosely measured activation energies of guests in films of TiN (205% of their size, with all of ours too high). Such measurements disagree widely, and a film may have open gaps between its grains."], "members": [{"member": "Σ5 (210)[001] symmetric tilt boundary", "note": "For Cl in place of Sc, with one Sc vacancy, at the boundary: its route along [001] passes a form with an atom on another element's site, and such routes weren't sought systematically. For Cl in place of Sc, with one Sc vacancy, in the perfect crystal: its route in any direction passes a form with an atom on another element's site, and such routes weren't sought systematically. At the boundary a lone Sc vacancy's lowest route passes through antisites in r²SCAN. Those weren't sought systematically beside the guest, so the guest's barrier may be too high, and its values don't compare with that vacancy's. In the perfect crystal a lone Sc vacancy's lowest route passes through antisites in r²SCAN. Those weren't sought systematically beside the guest, so the guest's barrier may be too high, and its values don't compare with that vacancy's.", "r²SCAN": -0.55, "PBEsol": -0.59, "RPBE": -0.6}, {"member": "Σ3 (112)[1-10] symmetric tilt boundary", "note": "For Cl in place of Sc, with one Sc vacancy, at the boundary: its route along [1-10] passes a form with an atom on another element's site, and such routes weren't sought systematically. For Cl in place of Sc, with one Sc vacancy, in the perfect crystal: its route in any direction passes a form with an atom on another element's site, and such routes weren't sought systematically. At the boundary a lone Sc vacancy's lowest route passes through antisites in r²SCAN. Those weren't sought systematically beside the guest, so the guest's barrier may be too high, and its values don't compare with that vacancy's. In the perfect crystal a lone Sc vacancy's lowest route passes through antisites in r²SCAN. Those weren't sought systematically beside the guest, so the guest's barrier may be too high, and its values don't compare with that vacancy's.", "r²SCAN": 0.6, "PBEsol": 0.76, "RPBE": 0.5}, {"member": "Σ5 (310)[001] symmetric tilt boundary", "note": "For Cl in place of Sc, with one Sc vacancy, at the boundary: its route along [001] passes a form with an atom on another element's site, and such routes weren't sought systematically. For Cl in place of Sc, with one Sc vacancy, at the boundary: its highest hop along [001] moves 3 atoms at once, by 7.2 Å in all, in a cell only 8.2 Å wide, so its barrier may depend on that width. For Cl in place of Sc, with one Sc vacancy, in the perfect crystal: its route in any direction passes a form with an atom on another element's site, and such routes weren't sought systematically. At the boundary a lone Sc vacancy's lowest form has antisites in r²SCAN. Those weren't sought systematically beside the guest, so the pair may be only metastable, and its values don't compare with that vacancy's. In the perfect crystal a lone Sc vacancy's lowest route passes through antisites in r²SCAN. Those weren't sought systematically beside the guest, so the guest's barrier may be too high, and its values don't compare with that vacancy's.", "r²SCAN": -0.02, "PBEsol": -0.06, "RPBE": -0.07}], "agreement": {"margin": 0.05, "all methods": {"on_each_member's_sign": {"agree": 2, "disagree": 0, "too_close_to_tell": 1}, "on_each_pair's_order": {"agree": 3, "disagree": 0}}, "PBEsol against r²SCAN": {"on_each_member's_sign": {"agree": 2, "disagree": 0, "too_close_to_tell": 1}, "on_each_pair's_order": {"agree": 3, "disagree": 0}, "mean_difference": 0.0267, "mean_absolute_difference_as_percent_of_the_mean_size": 20.5, "mean_absolute_difference_in_changes_between_members_as_percent_of_their_mean_size": 17.4}, "RPBE against r²SCAN": {"on_each_member's_sign": {"agree": 2, "disagree": 0, "too_close_to_tell": 1}, "on_each_pair's_order": {"agree": 3, "disagree": 0}, "mean_difference": -0.0667, "mean_absolute_difference_as_percent_of_the_mean_size": 17.1, "mean_absolute_difference_in_changes_between_members_as_percent_of_their_mean_size": 4.3}}}, {"quantity": "activation energy of that mover's dilute flux in the easiest direction less the perfect crystal's, in eV (with the segregation energy counted)", "methods_and_checks": ["r²SCAN forms and saddles in the DFT code, from a learned potential's search, with the other methods as single points on those structures, scaled to their own lattices. They're at 0 K, with one defect in a small periodic cell. Each migration barrier counts from the lowest state in its own cell, so a boundary that binds the mover can have a higher one than the crystal and still carry more. A migration barrier leaves out the cost of forming the defect. Antisites weren't sought beside a guest, while one of the host's own defects stands for any small group that was found with that atom less or more. Too few measurements could be compared to pass or fail our migration barriers in conducting compounds. The mean error of r²SCAN was 1.56 eV for 3 loosely measured activation energies of guests in films of TiN (205% of their size, with all of ours too high). Such measurements disagree widely, and a film may have open gaps between its grains. "], "members": [{"member": "Σ5 (210)[001] symmetric tilt boundary", "note": "For Cl in place of Sc, with one Sc vacancy, at the boundary: its route along [001] passes a form with an atom on another element's site, and such routes weren't sought systematically. For Cl in place of Sc, with one Sc vacancy, in the perfect crystal: its route in any direction passes a form with an atom on another element's site, and such routes weren't sought systematically. At the boundary a lone Sc vacancy's lowest route passes through antisites in r²SCAN. Those weren't sought systematically beside the guest, so the guest's barrier may be too high, and its values don't compare with that vacancy's. In the perfect crystal a lone Sc vacancy's lowest route passes through antisites in r²SCAN. Those weren't sought systematically beside the guest, so the guest's barrier may be too high, and its values don't compare with that vacancy's.", "r²SCAN": -2.46, "PBEsol": -2.16, "RPBE": -2.13}, {"member": "Σ3 (112)[1-10] symmetric tilt boundary", "note": "For Cl in place of Sc, with one Sc vacancy, at the boundary: its route along [1-10] passes a form with an atom on another element's site, and such routes weren't sought systematically. For Cl in place of Sc, with one Sc vacancy, in the perfect crystal: its route in any direction passes a form with an atom on another element's site, and such routes weren't sought systematically. At the boundary a lone Sc vacancy's lowest route passes through antisites in r²SCAN. Those weren't sought systematically beside the guest, so the guest's barrier may be too high, and its values don't compare with that vacancy's. In the perfect crystal a lone Sc vacancy's lowest route passes through antisites in r²SCAN. Those weren't sought systematically beside the guest, so the guest's barrier may be too high, and its values don't compare with that vacancy's.", "r²SCAN": -2.65, "PBEsol": -1.96, "RPBE": -2.05}, {"member": "Σ5 (310)[001] symmetric tilt boundary", "note": "For Cl in place of Sc, with one Sc vacancy, at the boundary: its route along [001] passes a form with an atom on another element's site, and such routes weren't sought systematically. For Cl in place of Sc, with one Sc vacancy, at the boundary: its highest hop along [001] moves 3 atoms at once, by 7.2 Å in all, in a cell only 8.2 Å wide, so its barrier may depend on that width. For Cl in place of Sc, with one Sc vacancy, in the perfect crystal: its route in any direction passes a form with an atom on another element's site, and such routes weren't sought systematically. At the boundary a lone Sc vacancy's lowest form has antisites in r²SCAN. Those weren't sought systematically beside the guest, so the pair may be only metastable, and its values don't compare with that vacancy's. In the perfect crystal a lone Sc vacancy's lowest route passes through antisites in r²SCAN. Those weren't sought systematically beside the guest, so the guest's barrier may be too high, and its values don't compare with that vacancy's.", "r²SCAN": -2.52, "PBEsol": -2.02, "RPBE": -2.04}], "agreement": {"margin": 0.05, "all methods": {"on_each_member's_sign": {"agree": 3, "disagree": 0}, "on_each_pair's_order": {"agree": 0, "disagree": 3}}, "PBEsol against r²SCAN": {"on_each_member's_sign": {"agree": 3, "disagree": 0}, "on_each_pair's_order": {"agree": 0, "disagree": 3}, "mean_difference": 0.497, "mean_absolute_difference_as_percent_of_the_mean_size": 19.5, "mean_absolute_difference_in_changes_between_members_as_percent_of_their_mean_size": 205.3}, "RPBE against r²SCAN": {"on_each_member's_sign": {"agree": 3, "disagree": 0}, "on_each_pair's_order": {"agree": 0, "disagree": 2, "too_close_to_tell": 1}, "mean_difference": 0.47, "mean_absolute_difference_as_percent_of_the_mean_size": 18.5, "mean_absolute_difference_in_changes_between_members_as_percent_of_their_mean_size": 142.1}}}]}